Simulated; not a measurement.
{"material": "P-3m1 CaMg₂Bi₂(0001) on Pnma MoO₃(100)", "family": "junctions of semiconductors and insulators", "design": {"substrate": "MoO3", "film": "CaMg2Bi2", "fit": 1}, "method": "One abrupt interface between two stoichiometric slabs in vacuum, at 0 K, with the film strained to the substrate. Indices are on the axes of each space group's standard setting. Each crystal was relaxed beforehand in r²SCAN+rVV10 in VASP. The learned potential PET-MAD ranked its faces and endings, and with D3 chose the arrangement, and but for magnetic metals and some other magnets set the film's thinning and inner displacements and each slab's far face, which DFT holds as they are. r²SCAN+rVV10 in our DFT code (PAW, 480 eV, dipole correction) relaxed up to 6 Å on each side of the interface, and the same atoms of each slab alone, for up to three pairs of endings. The values are those of the pair with the highest work of separation less the cost of its two cuts, which is the potential's less what the bare slabs gain in DFT. Band edges are those of the unstrained bulk crystals in HSE06, plus any spin–orbit shift, lined up by the atoms' potentials in each slab's middle, and followed to the interface along any field there. The spin–orbit shifts of CaMg₂Bi₂ are HSE06's own, on that build. They're how far the whole zone's edges move, against the mean potential, when the coupling is turned on. The spin–orbit shifts of MoO₃ are from r²SCAN in VASP.", "check_against_measurements": {"summary": "The valence offsets were compared with published measurements on 103 pairs, whatever face was measured, and the conduction offsets on 40, many of them derived from measured gaps. They were 0.91 and 0.93 eV off (root mean square). Half of the valence offsets were within 0.38 eV, but 19 missed by over 1 eV, and the worst by 3.9 eV. Sorted afterwards, those with a face that is said to be made neutral by a partly filled plane, or with a warning of a field, did no better than predicting no change, and those with a gap of over 6 eV were about 1.2 eV off. The work and the dipole are unchecked. About a fifth of the library was added after this comparison: most of its magnets, ordered alloys and semimetals, every crystal of over 24 atoms, and those with Pr, Nd or a noble gas.", "properties": {"valence offset": {"bar": "missed, with a mean error in a change of 0.92 eV, against a bar of 0.35 and 1.76 for predicting no change", "least_change_taken_as_resolved": "0.95 eV"}, "conduction offset": {"bar": "missed, with a mean error in a change of 0.70 eV, against a bar of 0.35 and 1.42 for predicting no change", "least_change_taken_as_resolved": "0.95 eV"}}}, "warnings": ["Nothing tests how far the two crystals would react in time, or whether this interface could be grown. Other faces, endings or oxygen contents can give very different values."], "caution": "Some of these results are doubtful; see the notes after them.", "substrate": {"formula": "MoO3", "space_group": "Pnma", "lattice_lengths_A": [13.616, 3.687, 3.901], "face": "(100)", "cells_in_the_ending": 1, "outer_planes_before_relaxing": "O, MoO at 1.8 Å, O at 2.2 Å", "on_the_relaxed_bare_face": "each element's outermost atom lies at a depth of 0.0 Å for O and 1.7 Å for Mo", "hse06_gap_eV": 3.2, "r2scan_rvv10_gap_without_spin_orbit_coupling_eV": 2.25, "spin_orbit_coupling_included": true, "bare_ionisation_energy_eV": 9.53, "bare_electron_affinity_eV": 6.32}, "film": {"formula": "CaMg2Bi2", "space_group": "P-3m1", "lattice_lengths_A": [4.734, 4.734, 7.651], "face": "(0001)", "cells_in_the_ending": 1, "outer_planes_before_relaxing": "Mg, Bi at 1.0 Å, Ca at 2.8 Å", "on_the_relaxed_bare_face": "each element's outermost atom lies at a depth of 0.0 Å for Mg, 0.6 Å for Bi and 2.6 Å for Ca", "note": "The lattice lengths are the unstrained crystal's, and the bare levels the strained film's.", "hse06_gap_eV": 0.5, "r2scan_rvv10_gap_without_spin_orbit_coupling_eV": 1.05, "spin_orbit_coupling_included": true, "bare_ionisation_energy_eV": 3.14, "bare_electron_affinity_eV": 2.64}, "fit": "3 cells of CaMg₂Bi₂(0001) on 4 of MoO₃(100), with [01-10] along [001], in 57.5 Å² and 141 atoms; the film is strained by +3.8% and −4.8% in the plane and +0.6% along its normal", "values": {"valence_offset_eV": null, "conduction_offset_eV": null, "work_of_separation_J_per_m2": 1.16, "shortest_distance_across_A": 1.95, "interface_dipole_eV": null, "alignment": null}, "standard_errors": {"valence_offset_eV": null, "conduction_offset_eV": null, "interface_dipole_eV": null}, "definitions": {"valence_offset_eV": "The film's valence edge less the substrate's.", "conduction_offset_eV": "The film's conduction edge less the substrate's.", "work_of_separation_J_per_m2": "The energy to part the interface into two relaxed slabs, with the film still strained.", "shortest_distance_across_A": "The shortest distance between an atom of the substrate and one of the film.", "interface_dipole_eV": "How far joining raises the film's levels against the substrate's, from where a common vacuum level puts them.", "standard_errors": "Rough allowances for tied endings, a field in a slab, charge in r²SCAN's bands or a semimetal's gap on the k-mesh. They aren't statistical, and leave out the method's own error."}, "search": ["the learned potential PET-MAD, with D3's dispersion, relaxed 32 placings, and has a work of separation of 1.30 J/m² for this one", "MoO₃ ends, before relaxing and in one cell of its face, in O, MoO at 1.8 Å, O at 2.2 Å", "CaMg₂Bi₂ ends, before relaxing and in one cell of its face, in Mg, Bi at 1.0 Å, Ca at 2.8 Å"], "other_endings": [], "bonding": "shortest distance across 1.95 Å (Mg–O, the film's atom first); contacts within 1.17 times their covalent radii and 0.7 Å of both atoms' shortest: Mg–O 7.0 per nm² at 1.95–2.03 Å", "structure": {"cell_A": [[0.0, 7.803, 0.0], [-7.374, -3.901, 0.0], [0.0, 0.0, 56.0]], "symbols": "O Mo O O O O Mo O O Mo O O O O Mo O O Mo O O O O Mo O O Mo O O O O Mo O O Mo O O O O Mo O O Mo O O O O Mo O O Mo O O O O Mo O O Mo O O O O Mo O O Mo O O O O Mo O O Mo O O O O Mo O O Mo O O O O Mo O O Mo O O O O Mo O Mg Bi Ca Bi Mg Mg Bi Ca Bi Mg Mg Bi Ca Bi Mg Mg Bi Ca Bi Mg Mg Bi Ca Bi Mg Mg Bi Ca Bi Mg Mg Bi Ca Bi Mg Mg Bi Ca Bi Mg Mg Bi Ca Bi Mg", "substrate_atoms": 96, "positions_from_the_learned_potential_A": [[-2.77, 0.11, 6.72], [-2.77, 0.28, 8.38], [-2.77, 2.02, 8.59], [-0.93, -0.02, 8.92], [-2.77, 3.9, 10.75], [-0.93, 1.88, 11.05], [-0.92, 3.61, 11.28], [-0.92, 3.77, 12.95], [-2.77, 1.82, 13.54], [-2.77, 1.65, 15.21], [-2.77, 3.82, 15.43], [-0.92, 1.95, 15.74], [-2.77, 1.95, 17.56], [-0.92, 0.08, 17.87], [-0.92, 2.25, 18.09], [-0.92, 2.08, 19.75], [-2.77, 0.13, 20.35], [-2.76, 0.29, 22.01], [-2.77, 2.04, 22.25], [-0.9, 0.0, 22.63], [-2.76, 3.93, 24.47], [-0.94, 1.9, 24.68], [-0.91, 3.62, 24.87], [-0.78, 3.77, 26.6], [-2.77, 4.01, 6.72], [-2.77, 4.18, 8.38], [-2.77, 5.92, 8.59], [-0.93, 3.89, 8.92], [-2.77, 0.0, 10.75], [-0.93, 5.78, 11.05], [-0.92, -0.29, 11.28], [-0.92, -0.13, 12.95], [-2.77, 5.72, 13.54], [-2.77, 5.55, 15.21], [-2.77, -0.08, 15.43], [-0.92, 5.85, 15.74], [-2.77, 5.85, 17.56], [-0.92, 3.98, 17.87], [-0.92, 6.15, 18.09], [-0.92, 5.99, 19.75], [-2.77, 4.04, 20.35], [-2.76, 4.18, 22.0], [-2.76, 5.92, 22.24], [-0.92, 3.92, 22.64], [-2.77, -0.02, 24.25], [-0.92, 5.79, 24.79], [-0.96, -0.27, 24.87], [-1.35, 0.0, 26.55], [-6.45, 4.01, 6.72], [-6.45, 4.18, 8.38], [-6.46, -1.89, 8.59], [-4.61, 3.89, 8.92], [-6.46, 0.0, 10.75], [-4.61, -2.02, 11.05], [-4.61, -0.29, 11.28], [-4.61, -0.13, 12.95], [-6.45, -2.08, 13.54], [-6.45, -2.25, 15.21], [-6.45, -0.08, 15.43], [-4.61, -1.95, 15.74], [-6.45, -1.95, 17.56], [-4.61, 3.98, 17.87], [-4.61, -1.65, 18.09], [-4.61, -1.82, 19.75], [-6.45, 4.04, 20.35], [-6.45, 4.2, 21.99], [-6.46, -1.86, 22.25], [-4.62, 3.93, 22.65], [-6.43, 0.02, 24.43], [-4.62, -2.01, 24.8], [-4.58, -0.26, 24.83], [-4.25, 0.04, 26.52], [-6.45, 0.11, 6.72], [-6.45, 0.28, 8.38], [-6.46, 2.02, 8.59], [-4.61, -0.02, 8.92], [-6.46, 3.9, 10.75], [-4.61, 1.88, 11.05], [-4.61, 3.61, 11.28], [-4.61, 3.77, 12.95], [-6.45, 1.82, 13.54], [-6.45, 1.65, 15.21], [-6.45, 3.82, 15.43], [-4.61, 1.95, 15.74], [-6.45, 1.95, 17.56], [-4.61, 0.08, 17.87], [-4.61, 2.25, 18.09], [-4.61, 2.08, 19.75], [-6.45, 0.13, 20.35], [-6.45, 0.29, 22.0], [-6.44, 2.03, 22.26], [-4.62, -0.0, 22.61], [-6.48, 3.91, 24.58], [-4.59, 1.91, 24.67], [-4.6, 3.63, 24.9], [-4.65, 3.75, 26.64], [-2.71, 2.71, 49.28], [-0.25, 3.93, 48.64], [-2.7, 5.24, 46.65], [-2.71, 2.61, 44.78], [-0.25, 3.84, 43.77], [-2.71, 2.67, 41.82], [-0.25, 3.9, 40.81], [-2.71, 5.21, 38.95], [-2.71, 2.61, 37.08], [-0.25, 3.84, 36.08], [-2.71, 2.67, 34.12], [-0.26, 3.88, 33.14], [-2.71, 5.18, 31.16], [-2.71, 2.39, 29.61], [-0.31, 3.72, 28.51], [-5.17, -1.2, 49.28], [-2.71, 0.02, 48.64], [-5.16, 1.34, 46.65], [-5.17, -1.29, 44.78], [-2.71, -0.06, 43.77], [-5.17, -1.23, 41.82], [-2.71, 0.0, 40.81], [-5.17, 1.31, 38.95], [-5.17, -1.29, 37.08], [-2.71, -0.06, 36.08], [-5.17, -1.23, 34.12], [-2.71, -0.02, 33.13], [-5.22, 1.24, 31.23], [-5.14, -1.39, 29.5], [-2.8, -0.01, 27.97], [-0.25, 6.61, 49.28], [-5.17, 3.93, 48.64], [-0.24, 1.34, 46.65], [-0.25, 6.51, 44.78], [-5.16, 3.84, 43.77], [-0.25, 6.57, 41.82], [-5.17, 3.9, 40.81], [-0.25, 1.31, 38.95], [-0.25, 6.51, 37.08], [-5.16, 3.84, 36.08], [-0.25, 6.57, 34.12], [-5.16, 3.88, 33.14], [-0.2, 1.24, 31.22], [-0.3, 6.42, 29.49], [-5.11, 3.7, 28.54]], "relaxed_positions_A": [[-2.77, 0.11, 6.72], [-2.77, 0.28, 8.38], [-2.77, 2.02, 8.59], [-0.93, -0.02, 8.92], [-2.77, 3.9, 10.75], [-0.93, 1.88, 11.05], [-0.92, 3.61, 11.28], [-0.92, 3.77, 12.95], [-2.77, 1.82, 13.54], [-2.77, 1.65, 15.21], [-2.77, 3.82, 15.43], [-0.92, 1.95, 15.74], [-2.77, 1.95, 17.56], [-0.92, 0.08, 17.87], [-0.92, 2.25, 18.09], [-0.92, 2.08, 19.75], [-2.77, 0.13, 20.35], [-2.77, 0.29, 22.01], [-2.77, 2.04, 22.23], [-0.92, 0.04, 22.59], [-2.77, 3.89, 24.41], [-0.93, 1.92, 24.71], [-0.91, 3.7, 24.87], [-0.81, 3.8, 26.6], [-2.77, 4.01, 6.72], [-2.77, 4.18, 8.38], [-2.77, 5.92, 8.59], [-0.93, 3.89, 8.92], [-2.77, 0.0, 10.75], [-0.93, 5.78, 11.05], [-0.92, -0.29, 11.28], [-0.92, -0.13, 12.95], [-2.77, 5.72, 13.54], [-2.77, 5.55, 15.21], [-2.77, -0.08, 15.43], [-0.92, 5.85, 15.74], [-2.77, 5.85, 17.56], [-0.92, 3.98, 17.87], [-0.92, 6.15, 18.09], [-0.92, 5.99, 19.75], [-2.77, 4.04, 20.35], [-2.77, 4.19, 22.01], [-2.77, 5.94, 22.21], [-0.93, 3.95, 22.61], [-2.77, -0.06, 24.25], [-0.91, 5.82, 24.78], [-0.96, -0.2, 24.85], [-1.31, -0.0, 26.55], [-6.45, 4.01, 6.72], [-6.45, 4.18, 8.38], [-6.46, -1.89, 8.59], [-4.61, 3.89, 8.92], [-6.46, 0.0, 10.75], [-4.61, -2.02, 11.05], [-4.61, -0.29, 11.28], [-4.61, -0.13, 12.95], [-6.45, -2.08, 13.54], [-6.45, -2.25, 15.21], [-6.45, -0.08, 15.43], [-4.61, -1.95, 15.74], [-6.45, -1.95, 17.56], [-4.61, 3.98, 17.87], [-4.61, -1.65, 18.09], [-4.61, -1.82, 19.75], [-6.45, 4.04, 20.35], [-6.45, 4.19, 22.01], [-6.46, -1.86, 22.22], [-4.61, 3.96, 22.61], [-6.44, -0.02, 24.37], [-4.63, -1.98, 24.81], [-4.59, -0.19, 24.83], [-4.26, 0.06, 26.52], [-6.45, 0.11, 6.72], [-6.45, 0.28, 8.38], [-6.46, 2.02, 8.59], [-4.61, -0.02, 8.92], [-6.46, 3.9, 10.75], [-4.61, 1.88, 11.05], [-4.61, 3.61, 11.28], [-4.61, 3.77, 12.95], [-6.45, 1.82, 13.54], [-6.45, 1.65, 15.21], [-6.45, 3.82, 15.43], [-4.61, 1.95, 15.74], [-6.45, 1.95, 17.56], [-4.61, 0.08, 17.87], [-4.61, 2.25, 18.09], [-4.61, 2.08, 19.75], [-6.45, 0.13, 20.35], [-6.46, 0.29, 22.01], [-6.45, 2.04, 22.23], [-4.62, 0.04, 22.59], [-6.48, 3.89, 24.4], [-4.62, 1.93, 24.68], [-4.62, 3.7, 24.88], [-4.69, 3.77, 26.61], [-2.67, 2.72, 49.45], [-0.21, 3.94, 48.81], [-2.66, 5.25, 46.82], [-2.67, 2.62, 44.95], [-0.21, 3.86, 43.94], [-2.67, 2.68, 41.98], [-0.21, 3.92, 40.98], [-2.67, 5.22, 39.12], [-2.67, 2.62, 37.25], [-0.21, 3.86, 36.25], [-2.67, 2.68, 34.29], [-0.22, 3.9, 33.29], [-2.68, 5.19, 31.32], [-2.68, 2.4, 29.62], [-0.32, 3.74, 28.49], [-5.13, -1.18, 49.45], [-2.67, 0.04, 48.81], [-5.12, 1.35, 46.82], [-5.13, -1.28, 44.95], [-2.67, -0.04, 43.94], [-5.13, -1.22, 41.98], [-2.67, 0.01, 40.98], [-5.13, 1.32, 39.12], [-5.13, -1.28, 37.25], [-2.67, -0.04, 36.25], [-5.13, -1.22, 34.29], [-2.67, -0.01, 33.29], [-5.14, 1.25, 31.42], [-5.12, -1.34, 29.51], [-2.81, 0.03, 27.92], [-0.21, 6.62, 49.45], [-5.13, 3.94, 48.81], [-0.21, 1.35, 46.82], [-0.21, 6.53, 44.95], [-5.13, 3.86, 43.94], [-0.21, 6.58, 41.98], [-5.13, 3.92, 40.98], [-0.21, 1.32, 39.12], [-0.21, 6.53, 37.25], [-5.13, 3.86, 36.25], [-0.21, 6.58, 34.29], [-5.12, 3.9, 33.3], [-0.17, 1.26, 31.4], [-0.23, 6.44, 29.54], [-5.13, 3.74, 28.51]], "largest_force_eV_per_A": 0.051}, "notes_on_the_results": {"warnings": ["The slab of CaMg₂Bi₂ carries a field. The values are less sure for that.", "The comparison with measurements had no search of the whole zone, and took every spin–orbit shift from r²SCAN, so it doesn't test how the edges of CaMg₂Bi₂ are found here."], "why_null": "Values of valence_offset_eV, conduction_offset_eV, interface_dipole_eV and alignment that aren't known to be sound are left out."}, "run_times": ["structure search with the learned potential PET-MAD and D3 (141 atoms): 343 s on 16 vCPUs (AMD EPYC).", "r²SCAN+rVV10 potentials and edges of a bulk crystal in our DFT code, 2 runs (5 to 16 atoms): 5 to 6 s each on 16 vCPUs (AMD EPYC).", "HSE06 band edges of a bulk crystal in our DFT code, 2 runs (5 to 16 atoms): 13 to 15 s each on 16 vCPUs (AMD EPYC, Intel Xeon).", "r²SCAN+rVV10 relaxation of a slab in our DFT code, 3 runs (45 to 141 atoms): 58 to 644 s each on 16 vCPUs (Intel Xeon).", "r²SCAN+rVV10 single point of a slab in our DFT code, 3 runs (45 to 141 atoms): 92 to 504 s each on 16 vCPUs (Intel Xeon).", "HSE06 band edges of MoO₃, at listed points and over the zone, in our DFT code (16 atoms): 18 s on 16 vCPUs (Intel Xeon).", "HSE06 band edges of CaMg₂Bi₂, at listed points and over the zone, in our DFT code (5 atoms): 13 s on 16 vCPUs (AMD EPYC).", "HSE06 band edges of CaMg₂Bi₂ over the zone, without and with spin–orbit coupling, each started from r²SCAN, in our DFT code (5 atoms): 109 s on 16 vCPUs (Intel Xeon)."]}